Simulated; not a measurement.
{"film": "amorphous In–Ga–Zn oxide (In:Ga:Zn = 2:3:1)", "defect": "one F in place of an O", "series": "F atoms in place of O in amorphous In–Ga–Zn oxide (In:Ga:Zn = 2:3:1), from site to site", "method": "Plane-wave PAW DFT in our DFT code, at the one k-point (¼, ¼, ¼) and at the film's own fixed lattice. r²SCAN found the structures, with the middle of a smooth cutoff at 330 eV in the searches and then at 540 eV. HSE06, DD-PBE0 and HISS are single points at those structures, at 510 eV. DD-PBE0 has 1/ε∞ = 0.282 of exact exchange, by the film's calculated ε∞, and HISS is a double range-separated hybrid. An even number of electrons was relaxed without spin, and then tested for a lower magnetic state in r²SCAN, but not in the hybrids. \"HSE06, relaxed\" is no single point, but has each structure converged again in HSE06. At each charge DFT relaxed starting structures about the site. Where a first round of those gave a form of the wanted sort, with an even number of electrons, a learned potential proposed more. The lowest form of that sort was taken, which needn't be the lowest in the cell. Where hops were searched, it then settled, step by step, into any lower minimum that it reaches with its charge kept, either over less than 0.2 eV or, if that minimum is no hop away, by a way no higher than its lowest hop. The film wasn't annealed about it. At +1 it's the ion F⁻ at the chosen O's site, or within 2.5 Å of it. At −1, r²SCAN searched for a form that traps two further electrons on metals, of which one lies within 4.2 Å of that site or of the ion. Where there is none, or the level (+1/−1) lies over the conduction edge, it's a shallow donor as far as this search shows, and any such trap is at most metastable. Its starts had the ion at or beside its site, so that form and level are for an ion that has had no time to diffuse away. Parting into a neutral vacancy and a distant ion is often lower, and is estimated apart, where both were calculated. That adds the vacancy's formation energy to that of the added ion that is its cell's lowest in r²SCAN, with no interaction or barrier. Charge 0 wasn't searched, since all three traps of one electron that we tested gave it to the band in a larger cell. A hop moves the defect by over 1.5 Å, or changes which anions are bonded to each other. It keeps its charge all the way, and in r²SCAN has a barrier back of at least 0.15 eV. Ways on which the charge leaves for a band weren't aimed at, and don't count. A move of under 2.5 Å counts only if the ion both loses a metal and gains one. Changing places with an O was hardly searched. A hop may only cross the void that it's in, and leaving that can take several times as much, so the lowest doesn't show how mobile it is. Its hops were aimed at places between the film's atoms. Most leave its own site vacant, though an O may move in. Those by way of a second vacancy, which may be far lower, weren't searched. A hop's barrier is r²SCAN's highest saddle over the start, with no zero-point energy or correction for images. Where it has several, those within 0.1 eV of that one were tested too, and some lower ones, as where its prefactor is large. Its rate adds the waiting time over any of them that lengthens the wait by a quarter or more in some method. An untested one may still be the slowest. A rate is along that one way, and counts no time in any minimum but the start. A hop's end may fall further. A single hop may be undone, so these aren't the activation energies of diffusion. Climbing-image nudged elastic bands (NEBs) ran towards the likeliest neighbouring minima. A saddle was sought at each hump, and any that converged was relaxed down both sides, until saddles, or NEBs with no hump, joined the two ends, or a few rounds had run. The lowest hops found are given, with each sort of end in turn. Rates are from harmonic transition-state theory with quantum modes and no thermal expansion, times Skodje and Truhlar's tunnelling factor for a parabolic barrier. A prefactor is one saddle's rate divided by exp(−barrier/kT), so it includes the zero-point energy, which the barrier leaves out. Every method's rate has r²SCAN's prefactor, in which any other mode within 15 cm⁻¹ of zero counts as 15. The modes are the whole cell's, at the lower cutoff. Structures and charges are r²SCAN's. A way that was still unjoined after a few rounds of NEBs was dropped, unless those put it under every joined hop, in which case more were run. In, Ga and Zn count as bonded to O, F or N within 2.65, 2.35 and 2.5 Å, and to Cl within 0.35 more. Two anions are bonded within 2.1 Å, or 2.3 with Cl. A metal's count of O leaves out an added O₂. Its bond to O is broken or made if it passes that length by 0.15 Å on both sides.", "film's_making": "The film is modelled by 8 cubic, periodic and stoichiometric cells of 174 atoms, with no surface and no hydrogen of their own. A learned potential cooled each from a melt, at 10 K/ps from 1,900 to 700 K, at no pressure. r²SCAN relaxed the cells to zero pressure, though a cube keeps a shear stress of about 1 GPa, and aged them: it put a vacancy (neutral, and +2) or a proton at each O, or a hydride beside each metal atom, relaxed, undid that and relaxed again, and kept any form that was over 0.04 eV lower with no O–O or metal–metal bond. A wider search can still find lower ones. A sputtered or ALD film isn't made so, and its structure may differ.", "known_errors": "At 14 sites of seven such defects in two compositions, r²SCAN's search was repeated with about twice the starts and paths. Two, of F and Cl in an O's place, found lower starts and hadn't ended. Of the others' 14 lowest barriers, eight stayed within 0.05 eV, and six fell, by 3 to 23%, so a lower hop is often missed. Converged again in cells four times as large, in r²SCAN at the lower cutoff, 13 barriers moved by 0.06 eV (root mean square; 4% of their mean), and one of them by about 20%. Another, which moves 26 atoms, didn't converge there. At the same structures, 94 r²SCAN barriers, none of them O₂'s, differed in VASP by 0.05 eV (root mean square; 4% of their mean), and the oxide ion's by 9%. Against the RPA at the same structures, 131 barriers of F, Cl, N₂ and the oxide ion differed by 8% in r²SCAN, 4% in HSE06, 5% in DD-PBE0 and 14% in HISS (root mean squares, over their mean of 1.3 eV). These defects' prefactors weren't tested, and nor was the harmonic approximation.", "lab_check": "We know of no measured barrier or rate that is surely this defect's, so these values are unchecked.", "cell": {"atoms": "In24 Ga36 Zn12 O102", "side_Å": 12.98, "film's_density_g/cm³": 5.81}, "site": "cell 7, site 124 (InGa2), an O that was chosen at random, apart from its cell's others", "charges": [{"charge": "+1", "start": {"it_is": "a fluoride ion", "its_anions": [{"atom": "F", "its_metals_(and_how_many_O_each_has)": "Ga at 1.86 Å (3 O), In at 2.13 Å (5 O)", "Bader_charge_e": -0.77}]}, "search": "18 relaxations at neighbouring places, 18 NEBs and 18 saddles, some of which may be the same", "hops": [{"hop": "F moves to another place", "its_move_Å": 3.9, "its_metals": {"kept": "none", "lost": "InGa", "gained": "In2Zn"}, "from_its_site_at_the_start_and_the_end_Å": [0.2, 4.0], "an_O_ends_within_1_Å_of_where_it_was": false, "saddles_on_the_way": 2, "film's_change": {"furthest_move": "F by 3.90 Å", "move_over_0.5_Å": "1 F, 1 Ga and 1 O", "bonds_made": "2 Ga–O"}, "saddle": {"its_unstable_mode_moves_most": "F", "its_anions": [{"atom": "F", "its_metals_(and_how_many_O_each_has)": "In at 2.24 Å (5 O), Ga at 2.29 Å (4 O), Zn at 2.38 Å (4 O)", "Bader_charge_e": -0.81}], "atoms_within_3.5_Å_of_the_moving_F_xyz": "F 0.00 0.00 0.00; In -0.37 -0.93 -2.01; Ga 1.23 1.35 1.38; Zn -1.36 -0.73 1.82; O -0.20 0.76 2.39; O 0.57 0.96 -2.48; O 0.21 -2.58 -0.88; O 2.48 1.36 0.05; O -2.18 0.90 -1.71; O 0.18 2.99 0.79; Zn 0.91 2.69 -1.25; O -0.93 -2.58 1.88; Ga -1.07 2.37 2.11; O -3.13 -0.82 0.92; O 2.95 -1.64 -0.86", "imaginary_wavenumber_cm⁻¹": 73}, "end": {"it_is": "a fluoride ion", "its_anions": [{"atom": "F", "its_metals_(and_how_many_O_each_has)": "Zn at 2.14 Å (4 O), In at 2.22 Å (4 O), In at 2.48 Å (5 O)", "Bader_charge_e": -0.81}]}, "end_over_the_start_eV": {"r²SCAN": 2.07, "HSE06": 2.16, "DD-PBE0": 2.2, "HISS": 2.38, "HSE06, relaxed": 2.15}, "barrier_eV": {"r²SCAN": 2.26, "HSE06": 2.36, "DD-PBE0": 2.4, "HISS": 2.57, "HSE06, relaxed": 2.37}, "barrier's_range_across_methods": {"eV": 0.31, "percent_of_their_mean": 13}, "zero-point_change_eV": -0.06, "other_saddles_that_slow_it": [{"over_r²SCAN's_highest_eV": {"r²SCAN": 0.0, "HSE06": -0.02, "DD-PBE0": -0.02, "HISS": -0.01}, "imaginary_wavenumber_cm⁻¹": 65, "zero-point_change_eV": -0.04, "prefactor_THz": {"100 °C": 44.0, "250 °C": 38.0, "400 °C": 35.0}}], "rates": {"100 °C": {"prefactor_THz": 150.0, "log10_of_the_rate_per_second": {"r²SCAN": -17.0, "HSE06": -18.1, "DD-PBE0": -18.6, "HISS": -21.0, "HSE06, relaxed": -18.3}, "range_in_decades": 4.0}, "250 °C": {"prefactor_THz": 120.0, "log10_of_the_rate_per_second": {"r²SCAN": -8.3, "HSE06": -9.1, "DD-PBE0": -9.5, "HISS": -11.2, "HSE06, relaxed": -9.2}, "range_in_decades": 2.9}, "400 °C": {"prefactor_THz": 120.0, "log10_of_the_rate_per_second": {"r²SCAN": -3.5, "HSE06": -4.1, "DD-PBE0": -4.4, "HISS": -5.7, "HSE06, relaxed": -4.2}, "range_in_decades": 2.2}}, "notes": ["Its rates count the other saddle given too, while the barrier and the prefactor beside them are those of r²SCAN's highest alone. A height over it is from single points at both saddles, as the search left them, with spin tested only at a narrow gap. Relaxed HSE06 takes HSE06's."]}], "barriers_of_the_other_hops_that_were_found,_in_r²SCAN_at_the_lower_cutoff_eV": [2.27, 2.74, 2.86, 2.94]}], "note_on_the_runs": "A run of rough relaxations has up to four, with the time of all and the steps of the longest.", "run_times": ["rough r²SCAN relaxations of a search, in our DFT code, 5 runs (174 atoms): 482 to 1,160 s each on 4 vCPUs (AMD EPYC, Intel Xeon).", "rough r²SCAN bands, with their saddles and descents, in our DFT code, 18 runs (174 atoms): 215 to 4,359 s each on 4 vCPUs (AMD EPYC, AMD EPYC 9755, Intel Xeon).", "r²SCAN saddle search and single point, in our DFT code (174 atoms): 260 s on 8 vCPUs (AMD EPYC).", "single points in HSE06, DD-PBE0, HISS, with the search for lower states, in our DFT code, 2 runs (174 atoms): 40 to 74 s each on one H100.", "HSE06 saddle search and single point, in our DFT code (174 atoms): 29 s on one H100.", "r²SCAN relaxation and single point, in our DFT code (174 atoms): 223 s on 8 vCPUs (AMD EPYC).", "HSE06 relaxation and single point, in our DFT code (174 atoms): 28 s on one H100.", "the whole cell's rough r²SCAN force constants, by finite differences, in our DFT code, 3 runs (174 atoms): 218 to 222 s each on one H100.", "single points in r²SCAN, HSE06, DD-PBE0, HISS, with the search for lower states, in our DFT code, 2 runs (174 atoms): 45 to 89 s each on one H100."]}